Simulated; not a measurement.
{"formula": "CoRh2Pt6", "space_group": "Fmmm", "property": "magnetic ground state among collinear orders", "method": {"name": "r²SCAN", "program": "dft", "known_error": "On metals of V to Ni other than oxides and halides in our tests, it told rightly whether a magnet has a net moment or is an antiferromagnet in 82 of 96, made strong magnets' net moments 14% too large on average, and gave moments to 13 of 22 that have no magnetic order. Its competing phases and elements may have used any of our builds. Put on one zero, their energies agreed within 0.13 meV per atom in nine of ten, but about one magnetic run in fifty ended in another state."}, "notes": ["The moments are spins alone, and a site's is that within a sphere whose radius is about 0.4 of its atom's shortest bond.", "A label such as Pt1 counts that element's sites, in the structure's order.", "The values with spin–orbit coupling rest on a further run, with no atom moved and the spins started along c. All the others leave it out.", "Moments that are too large can reverse the polarisation's sign, as they do in iron.", "In our tests r²SCAN made most magnetic metals' net moments too large, a few by over half. A weak moment can be several times too large, and even a large one may not be real.", "The magnetic orders were compared without spin–orbit coupling, which is strong on Rh, and can change which is lowest."], "caution": "Some of these results are doubtful; see the notes after them.", "structure": {"cell": {"a": 3.862, "b": 11.621, "c": 11.717}, "sites": [["Co", "4a", 0, 0, 0], ["Rh", "8h", 0, 0.3331, 0], ["Pt", "8i", 0, 0, 0.3414], ["Pt", "16m", 0, 0.1645, 0.1625]], "relaxed_in": "r²SCAN", "starting_structure": "a guess, made by putting other elements into another crystal's structure, and relaxing or resizing it with learned potentials"}, "values": {"magnetic_order": "ferromagnetic", "kind_of_order_is_decided_in_this_method": true, "net_moment_μB_per_formula_unit": 5.74, "magnetisation_T": 0.51, "site_moments_μB": {"Co": 2.36, "Rh": 0.9, "Pt1": 0.32, "Pt2": 0.29}, "spin_polarisation_at_fermi_level_percent": -6, "with_spin_orbit": {"sizes_of_spin_moments_μB": {"Co": 2.32, "Rh": 0.76, "Pt": 0.24}, "net_spin_moment_μB_per_formula_unit": 5.06}, "without_it_on_the_same_k_points": {"sizes_of_spin_moments_μB": {"Co": 2.34, "Rh": 0.77, "Pt": 0.26}, "net_spin_moment_μB_per_formula_unit": 5.17}, "list_of_orders": [{"order": "parallel spins", "energy_meV_per_magnetic_atom": 0}, {"order": "spins opposed in none of the Rh–Rh pairs at 2.73 Å, none of the Co–Co pairs at 3.86 Å and half at 6.17 Å", "energy_meV_per_magnetic_atom": 22}, {"order": "spins opposed in none of the Rh–Rh pairs at 2.73 Å, none of the Co–Co pairs at 3.86 Å and all at 6.17 Å", "energy_meV_per_magnetic_atom": 43}, {"order": "spins opposed in all of the Rh–Rh pairs at 2.73 Å, none of the Co–Co pairs at 3.86 Å and none at 6.17 Å (0.3 μB on Rh)", "energy_meV_per_magnetic_atom": 137}]}, "ground_state": {"method": "r²SCAN", "program": "dft", "energy_above_hull_meV_per_atom": 0}, "notes_on_the_results": {"notes": ["By their coarse meshes of k-points, the list's energies can be several meV off.", "The polarisation is averaged over about 0.1 eV, and is negative since it favours the minority spin.", "This is the lowest state found from eight collinear starts. The list's distances and energies, per Co, are from rougher runs with fewer k-points, on the structure relaxed from parallel spins. With the two compared states relaxed and with the full k-points, the best other state of short period (spins opposed in none of the Rh–Rh pairs at 2.73 Å, none of Co–Co at 3.86 Å and all at 6.17 Å) lies 33 meV per Co higher. An order that turns over less often, as with two layers up and two down, or unevenly, as with one spin in four, lies closer to parallel spins, at +15.7 meV per Co with the full k-points, but isn't counted as the best other state. The list leaves out further states, from +141 up."]}}